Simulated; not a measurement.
{"series": "Pairs of N on a site of C with a defect on a site of C in 3C-SiC, at the charge 0", "what_changes": "the partner", "about": "These values are gathered from the members' own records, and the series may have further members that aren't given here. A pair of members is compared in the methods that have both. The methods disagree on it if two put it in opposite orders, each by more than any stated margin, and it's otherwise too close to tell if one is within that margin. Signs are counted likewise. A percentage is null where the mean size is within the margin. Agreement between methods doesn't show that they're right.", "quantities": [{"quantity": "the relaxation volume, in Å³", "methods_and_checks": ["Plane-wave PAW DFT, from supercells' stresses, with each method on its own lattice. Against measurements, and as a share of their mean size, HSE06 missed the volumes of 12 dopants in Si, Ge, GaAs and diamond by 20% on average, the pressure shifts of 16 levels in Si, Ge, GaAs and InP by 19%, and the traceless dipoles of 6 defects in Si and diamond by 26%, with every clear sign right. Most of those levels' shifts are largely the band's own. No other host was checked, and so no oxide or nitride."], "members": [{"member": "B on a site of C", "HSE06": 2.2, "DD-r²SCAN": 2.2, "r²SCAN": 2.3}, {"member": "a vacancy of C", "HSE06": -2.9, "DD-r²SCAN": -2.6, "r²SCAN": -2.6}], "agreement": {"margin": 0.7, "all methods": {"on_each_member's_sign": {"agree": 2, "disagree": 0}, "on_each_pair's_order": {"agree": 1, "disagree": 0}}, "DD-r²SCAN against HSE06": {"on_each_member's_sign": {"agree": 2, "disagree": 0}, "on_each_pair's_order": {"agree": 1, "disagree": 0}, "mean_difference": 0.15, "mean_absolute_difference_as_percent_of_the_mean_size": 5.9, "mean_absolute_difference_in_changes_between_members_as_percent_of_their_mean_size": 5.9}, "r²SCAN against HSE06": {"on_each_member's_sign": {"agree": 2, "disagree": 0}, "on_each_pair's_order": {"agree": 1, "disagree": 0}, "mean_difference": 0.2, "mean_absolute_difference_as_percent_of_the_mean_size": 7.8, "mean_absolute_difference_in_changes_between_members_as_percent_of_their_mean_size": 3.9}}}]}